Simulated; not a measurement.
{"reaction": "Al(N(CH3)2)3 + SiH4 → Al(N(CH3)2)2(SiH3) + HN(CH3)2", "what": "Silylation in the gas: the SiH3 of SiH4 takes the place of N(CH3)2 on Al, and that leaves with its H.", "about": "One reaction of two uncharged molecules in the gas. The first is a precursor for atomic layer or chemical vapour deposition, a fragment of one or the product of its earlier exchanges, and the other a co-reactant, etchant, by-product or radical that it may meet. Such reactions run where doses overlap, and are only analogues of those on a surface. The reaction was listed by rule, so the same pair may react faster in another way, and its molecules may never have been made. Each is taken as a monomer, though some, such as BH3 and many of Al's, dimerise. Formulas show which atoms are joined, and no multiple bonds.", "method": {"program": "PySCF 2.15.1, in Gaussian basis sets with density fitting. Elements beyond Kr have scalar-relativistic core potentials, and lighter ones no relativity.", "search": "The learned potential OrbMol-v2 searched each molecule's shapes, conformers and spins. It sought the path from random guesses with the bonds half made, and by drawing the free molecules together, and followed each saddle down on both sides. Isomers of one complex are taken to interconvert freely.", "structures": "The lowest few forms of each molecule and the lowest path's saddles were relaxed in ωB97X-D3(BJ), in def2-TZVP with def2-SVP on C and H. So were that path's intermediates, and the reactants' complex and the deepest one where the potential binds them by over 34 kJ/mol, in one whole spin. That functional also gave the harmonic vibrations (by finite differences), the dipoles, the Mayer bond orders and the Hirshfeld charges, whose free atoms are spherical, spin-restricted Hartree–Fock ones.", "energies": "Single points on those structures in def2-TZVPD, with no counterpoise correction. ωB97M-V is the main method, and each molecule has the spin that is lowest in it. Open shells are unrestricted, and so is a singlet saddle, pair's complex or molecule with a partly filled d shell, where ωB97X-D3(BJ) finds that lower. Those states were tested for stability only in that functional, from which the others start. The d⁰ molecules of Cr, Ru and Os were tested too, unless a doubt says otherwise, but are taken as open shells only where all four functionals prefer that by 8 kJ/mol or more, since exact exchange favours it. Other singlet molecules are restricted and untested. r²SCAN has no exact exchange, and usually puts barriers too low. Spin–orbit coupling is left out, but for the levels of free O, OH and halogen atoms, which are from separate first-order PBE0 runs in our DFT code.", "thermal_terms": "Ideal gases at 1 bar, of rigid rotors with unscaled harmonic vibrations, each in one conformer. The entropy of modes under about 100 cm⁻¹ is damped by Grimme's formula. All the methods share these terms.", "rates": "Transition-state theory from the free reactants over each saddle, with Eckart's tunnelling. That is in series with their meeting, as hard spheres 5 Å across, and with the products' parting, by detailed balance with such a meeting (or for a single product, with its falling apart at kT/h). They're forward rates, in the limit of high pressure, with any complex in a steady state. An error of 10 kJ/mol changes one eightfold at 300 °C. The shared entropies' error can be tenfold too, and isn't in the spread."}, "known_errors": ["Against measurements on small molecules, ωB97M-V missed three of our five marks. Its reaction enthalpies are off by 7 kJ/mol on average (8%) in 27 cases with no transition metal, which passed, and by 20 (24%) in 14 with one, which missed. Its 16 rates of abstraction are off threefold on average, which passed. Its 12 other rates are off twentyfold, and their changes between like cases by 106%, which missed. The worst are its only two of transition metals: Ti(NMe2)4 with NH3 is ten million times too slow, for no known reason, and Fe(CO)4 with H2, which changes spin, 20,000 times too fast. Its 20 activation energies are off by 7 kJ/mol (42%), which missed. In that order CCSD(T), which lacks that Ti case, is off by 6%, 16%, elevenfold, eightfold and 21%. Four more cases have no calculated rate. Nearly all the rates are of silanes and germanes, and none is of Mo, W, Ru, Rh or Ir, nor of an exchange between centres, a silylation, an addition to an oxo or a transfer of O.", "In 47 random cases with a rate, most of them small, a separate search from other random starts gave one over ten times higher in 1 (2%), by 300,000 times, and over ten times lower in 2.", "DFT refines only the potential's lowest saddle for a stage, unless that fails. "], "molecules": {"Al(N(CH3)2)3": {"spin": "singlet", "reacting_bonds": ["Al–N 1.78 Å, order 1.11"], "charges_e": ["Al +0.58"], "dipole_D": 0.0, "symmetry_number": 6}, "SiH4": {"spin": "singlet", "reacting_bonds": ["H–Si 1.48 Å, order 0.96"], "dipole_D": 0.0, "symmetry_number": 12}, "Al(N(CH3)2)2(SiH3)": {"spin": "singlet", "reacting_bonds": ["Al–Si 2.43 Å, order 0.93"], "charges_e": ["Al +0.47"], "dipole_D": 1.63, "symmetry_number": 2}, "HN(CH3)2": {"spin": "singlet", "reacting_bonds": ["H–N 1.01 Å, order 0.98"], "dipole_D": 1.07, "symmetry_number": 1}}, "reaction_enthalpy_at_298_K_kJ_mol": {"ωB97M-V": 80.4, "PW6B95-D3(BJ)": 71.4, "PBE0-D3(BJ)": 60.4, "r²SCAN-D4": 72.9, "range": "20.0 kJ/mol, 28% of their mean size", "signs": "agree"}, "of_which_zero_point_kJ_mol": 9.3, "reaction_entropy_at_298_K_J_mol_K": 50.4, "ωB97M-V_reaction_free_energy_at_1_bar_kJ_mol": {"100 °C": 61.7, "200 °C": 56.9, "300 °C": 52.2, "400 °C": 47.4}, "paths": [{"whole_spin": "singlet", "tries": 208, "path": "The lowest found. A lower one may exist.", "stages": [{"saddle_between": "the reactants' complex and the products' complex, by descents on the potential, whose saddle is like this one", "imaginary_mode_cm-1": "1400i", "enthalpy_over_the_free_reactants_at_298_K_kJ_mol": {"ωB97M-V": 109.6, "PW6B95-D3(BJ)": 99.5, "PBE0-D3(BJ)": 80.3, "r²SCAN-D4": 81.8, "range": "29.3 kJ/mol, 32% of their mean size", "signs": "agree"}, "of_which_zero_point_kJ_mol": -1.3, "entropy_at_298_K_J_mol_K": -124.0, "parting": ["Al–N 1.88 Å, order 0.74", "H–Si 1.84 Å, order 0.46"], "forming": ["Al–Si 2.73 Å, order 0.44", "H–N 1.40 Å, order 0.29"], "other_bonds_between_the_two": ["Al–H 1.84 Å, order 0.21"], "charge_on_the_first_reactants_atoms_e": 0.07, "structure_Å": "Al 0.00 0.00 0.00; C -0.77 -0.48 2.68; H -1.22 0.24 3.39; H -1.06 -1.49 3.03; H 0.33 -0.39 2.78; N -1.18 -0.23 1.32; C -2.61 -0.32 1.15; H -3.00 -1.32 1.44; H -2.90 -0.16 0.09; H -3.16 0.42 1.76; C 2.87 0.24 -0.18; H 3.45 -0.29 -0.98; H 2.61 1.23 -0.57; H 3.57 0.39 0.67; N 1.70 -0.50 0.22; C 2.01 -1.78 0.80; H 1.09 -2.32 1.10; H 2.64 -1.68 1.71; H 2.56 -2.44 0.09; C -1.30 2.48 -0.85; H -1.92 2.78 -1.71; H -1.97 2.16 -0.03; H -0.74 3.37 -0.50; N -0.39 1.39 -1.20; C 0.50 1.72 -2.30; H -0.07 2.10 -3.18; H 1.24 2.49 -2.02; H 1.05 0.82 -2.62; Si -1.07 -1.65 -1.89; H -2.53 -1.87 -2.08; H -0.60 -2.76 -0.99; H -0.92 0.16 -1.59; H -0.40 -1.88 -3.20"}], "lowest_complexes_found": [{"what": "the products' complex", "enthalpy_over_the_free_reactants_at_298_K_kJ_mol": {"ωB97M-V": -26.7, "PW6B95-D3(BJ)": -32.1, "PBE0-D3(BJ)": -45.2, "r²SCAN-D4": -32.3, "range": "18.5 kJ/mol, 54% of their mean size", "signs": "agree"}, "entropy_at_298_K_J_mol_K": -122.6, "parting": ["Al–N 2.06 Å, order 0.53", "H–Si 3.39 Å, order 0.00"], "forming": ["Al–Si 2.46 Å, order 0.95", "H–N 1.02 Å, order 0.94"], "charge_on_the_first_reactants_atoms_e": 0.08}]}], "rates": {"°C": [100, 200, 300, 400], "log10_rate_constant_cm3_per_molecule_and_s": {"ωB97M-V": [-27.7, -24.6, -22.4, -20.9], "PW6B95-D3(BJ)": [-26.3, -23.5, -21.5, -20.1], "PBE0-D3(BJ)": [-23.7, -21.4, -19.8, -18.6], "r²SCAN-D4": [-24.0, -21.6, -20.0, -18.8], "range": [4.0, 3.2, 2.6, 2.3]}, "ωB97M-V_log10_chance_per_collision": [-18.4, -15.3, -13.2, -11.7], "ωB97M-V_limited_at_300_°C_by": "a saddle", "ωB97M-V_tunnelling_factor_at_the_highest_saddle": [3.7, 2.2, 1.7, 1.5]}, "run_times": ["search over shapes, conformers and spins, with the learned potential OrbMol-v2 (28 atoms): 123 s on 16 vCPUs (AMD EPYC).", "ωB97X-D3(BJ) relaxations and vibrations, and single points in four functionals, in PySCF (28 atoms): 1,302 s on 16 vCPUs (AMD EPYC).", "search over shapes, conformers and spins, with the learned potential OrbMol-v2, 3 runs (5 to 23 atoms): 13 to 77 s each on 4 vCPUs (AMD EPYC, Intel Xeon).", "ωB97X-D3(BJ) relaxations and vibrations, and single points in four functionals, in PySCF, 2 runs (5 to 10 atoms): 24 to 95 s each on 4 vCPUs (AMD EPYC).", "ωB97X-D3(BJ) relaxations and vibrations, and single points in four functionals, in PySCF (23 atoms): 1,782 s on 8 vCPUs (Intel Xeon).", "search for a reaction's path, with the learned potential OrbMol-v2, 2 runs (33 atoms): 976 to 2,164 s each on 16 vCPUs (AMD EPYC, Intel Xeon).", "ωB97X-D3(BJ) saddle search and vibrations, and single points in four functionals, in PySCF (33 atoms): 3,885 s on 16 vCPUs (AMD EPYC).", "ωB97X-D3(BJ) relaxation of a complex, its vibrations, and single points in four functionals, in PySCF (33 atoms): 3,045 s on 16 vCPUs (AMD EPYC)."]}